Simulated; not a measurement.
{"material": "amorphous Si₁₆Ga₁₃Te₅₆.₁Se₁₄.₉", "family": "chalcogenide glasses", "design": {"Ge": 0, "As": 0, "Sb": 0, "Si": 16, "Ga": 13, "chalcogens": {"Te": 79, "Se": 21}}, "nominal_atomic_percent": {"Si": 16, "Ga": 13, "Te": 56.09, "Se": 14.91}, "method": "One small cell of this glass, which a learned potential quenched from the melt. r²SCAN-D3 in the DFT code relaxed the atoms without spin, in a cell whose volume the potential had set, and HSE06 was run on the result. A gap lies between a cell's highest filled and lowest empty levels at Γ. The gap without tail states leaves about four orbitals per hundred atoms out of each band. The formation energy is from the elements' crystals, with no correction. The quench is many orders of magnitude faster than any real melt's, and the glass has no hydrogen or pores, so a deposited film may be denser or lighter. This composition may crystallise or unmix when it is really melted. In tests r²SCAN-D3 lowered the potential's resting cells by 20 to 75 meV/atom, so the potential's structures are approximate.", "check_against_measurements": "None of these values has been checked against measurements.", "atoms_in_the_cell": {"Ga": 10, "Se": 12, "Si": 13, "Te": 45}, "shows_crystalline_order": false, "formation_energy_ev_per_atom": -0.135, "r2scan_gap_ev": 0.219, "r2scan_gap_without_tail_states_ev": 1.173, "hse06_gap_ev": 0.313, "hse06_gap_without_tail_states_ev": 1.576, "relaxation": {"converged": true, "steps": 26, "energy_change_ev": -2.842, "largest_force_left_ev_per_angstrom": 0.053}, "structure_from_the_learned_potential": {"cubic_cell_side_angstrom": 14.087, "positions_angstrom": {"Ga": [[5.165, 8.942, 11.484], [5.32, 2.609, 8.008], [12.775, 8.384, 4.82], [11.117, 10.864, 13.47], [8.619, 4.527, 8.477], [13.448, 2.46, 3.599], [6.056, 11.393, 3.644], [5.962, 6.157, 8.511], [12.627, 8.537, 11.067], [8.85, 8.629, 10.899]], "Se": [[11.717, 7.658, 2.786], [4.311, 4.701, 7.585], [2.331, 8.801, 3.287], [9.385, 2.12, 12.432], [3.781, 12.208, 4.185], [4.413, 5.329, 3.515], [1.312, 11.14, 10.81], [12.284, 4.387, 4.461], [7.245, 5.239, 10.295], [12.856, 2.004, 11.399], [1.613, 6.058, 5.852], [13.037, 9.541, 13.184]], "Si": [[4.774, 3.637, 2.017], [2.793, 10.9, 12.514], [12.643, 5.625, 2.618], [13.597, 1.765, 9.236], [2.041, 13.157, 9.977], [7.792, 10.123, 13.971], [7.432, 1.99, 1.426], [11.022, 0.658, 11.77], [2.165, 4.983, 3.902], [1.05, 8.129, 5.053], [2.863, 2.684, 10.886], [10.925, 9.226, 7.559], [3.45, 10.08, 4.836]], "Te": [[1.829, 9.818, 6.763], [9.499, 2.013, 2.847], [2.992, 4.717, 12.515], [6.748, 4.278, 0.594], [5.774, 9.19, 5.066], [11.123, 4.538, 9.222], [10.559, 13.575, 9.559], [11.474, 10.562, 5.486], [1.928, 11.306, 0.714], [4.275, 12.855, 8.802], [8.519, 9.094, 8.304], [11.936, 2.506, 7.469], [0.202, 13.605, 8.317], [12.62, 0.337, 4.915], [3.051, 8.437, 12.922], [9.703, 10.034, 1.487], [13.621, 12.451, 3.263], [8.971, 11.146, 11.863], [7.113, 7.85, 12.923], [0.553, 7.124, 10.2], [7.918, 0.077, 9.24], [7.892, 2.212, 7.309], [7.825, 6.18, 6.618], [9.462, 13.323, 2.799], [2.84, 2.836, 0.602], [5.293, 2.181, 10.601], [7.671, 0.502, 13.472], [1.879, 2.535, 4.348], [5.108, 11.656, 11.77], [7.836, 12.825, 4.925], [10.661, 6.875, 11.466], [11.524, 4.54, 0.625], [12.333, 10.375, 9.264], [13.131, 2.316, 0.982], [1.494, 3.316, 8.862], [0.211, 5.434, 12.275], [4.927, 8.504, 8.945], [5.921, 11.41, 0.935], [1.166, 13.867, 1.489], [11.839, 7.004, 6.873], [11.825, 13.376, 13.737], [2.073, 0.563, 12.033], [4.085, 0.648, 6.769], [0.965, 5.907, 1.874], [5.536, 1.438, 3.027]]}}, "structure_relaxed_by_dft": {"cubic_cell_side_angstrom": 14.087, "positions_angstrom": {"Ga": [[4.747, 8.963, 11.599], [5.06, 2.684, 8.208], [13.074, 8.489, 4.98], [10.799, 10.571, 13.48], [8.502, 4.636, 8.776], [13.881, 2.655, 3.327], [6.58, 11.368, 3.674], [5.703, 6.346, 8.675], [12.393, 8.245, 11.386], [8.336, 7.743, 11.047]], "Se": [[11.634, 7.655, 3.25], [4.139, 4.822, 7.816], [2.698, 9.409, 3.154], [8.942, 1.666, 12.091], [4.509, 12.487, 4.494], [4.774, 5.727, 3.14], [0.943, 10.996, 10.46], [12.72, 4.398, 4.449], [7.08, 5.529, 10.53], [12.363, 1.847, 11.196], [2.254, 6.585, 5.709], [12.721, 9.107, 13.572]], "Si": [[5.17, 3.82, 1.92], [2.06, 10.781, 12.433], [12.849, 5.849, 2.732], [13.236, 1.719, 9.065], [1.67, 13.078, 9.82], [7.469, 10.044, 14.058], [7.719, 1.883, 1.345], [10.656, 0.307, 11.364], [2.551, 5.437, 3.772], [1.389, 8.583, 4.844], [2.66, 2.375, 10.801], [11.332, 8.905, 7.695], [3.893, 10.354, 4.893]], "Te": [[2.133, 10.171, 6.689], [10.067, 1.839, 2.27], [2.86, 4.352, 12.388], [7.138, 4.149, 0.366], [6.124, 9.208, 5.062], [10.995, 4.631, 9.405], [10.193, 13.402, 9.019], [11.594, 10.519, 5.822], [0.721, 11.4, 0.386], [3.97, 12.954, 8.705], [8.833, 8.595, 8.294], [11.603, 2.614, 7.4], [13.872, 13.535, 8.188], [12.985, 0.296, 4.106], [2.291, 8.224, 12.653], [9.408, 9.802, 1.526], [1.32, 13.058, 3.934], [8.662, 10.527, 11.801], [6.435, 7.798, 13.309], [0.665, 7.173, 10.559], [7.607, 0.038, 8.789], [7.651, 2.51, 7.408], [7.794, 6.421, 6.866], [9.941, 13.154, 2.315], [2.945, 3.076, 0.899], [5.136, 2.055, 10.75], [7.559, 0.056, 13.608], [2.351, 2.889, 4.009], [4.407, 11.554, 12.056], [8.454, 12.929, 4.599], [10.483, 6.488, 11.837], [11.642, 4.792, 0.724], [11.613, 10.177, 9.837], [13.519, 2.768, 0.63], [1.15, 3.281, 8.947], [0.086, 5.031, 12.711], [4.98, 8.788, 9.072], [5.819, 11.536, 1.171], [2.108, 13.637, 1.373], [12.862, 7.012, 7.269], [11.794, 12.991, 13.114], [1.611, 0.392, 11.951], [3.712, 0.896, 6.886], [1.102, 6.441, 1.97], [5.973, 1.761, 3.171]]}}, "run_times": ["a learned potential's quench at 0.5 K/ps in LAMMPS, 4 melts to a run, 4 runs (399 to 401 atoms): 6,727 to 6,851 s each on 4 vCPUs (AMD EPYC).", "a learned potential's quench of 6 small cells in LAMMPS (80 atoms): 259 s on 4 vCPUs (AMD EPYC).", "r²SCAN-D3 relaxation, 6 runs (78 to 83 atoms): 226 to 518 s each on 16 vCPUs (AMD EPYC).", "r²SCAN-D3 single point, 6 runs (78 to 83 atoms): 16 to 31 s each on 16 vCPUs (AMD EPYC, Intel Xeon).", "HSE06 single point, 6 runs (78 to 83 atoms): 39 to 78 s each on 16 vCPUs (AMD EPYC, Intel Xeon)."]}